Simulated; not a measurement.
{"series": "incorporation of an adatom, as the crystal changes (dopant: Zn; its sublattice: cation sites; face: (10-10); cover: none)", "what_changes": "the crystal", "about": "These values are gathered from the members' own records, and the series may have further members that aren't given here. A pair of members is compared in the methods that have both. The methods disagree on it if two put it in opposite orders, each by more than any stated margin, and it's otherwise too close to tell if one is within that margin. Signs are counted likewise. A percentage is null where the mean size is within the margin. Agreement between methods doesn't show that they're right.", "quantities": [{"quantity": "the incorporation energy, in eV", "methods_and_checks": ["Plane-wave PAW DFT on slabs in the DFT code, with no zero-point terms. A learned potential proposed the structures, r²SCAN+rVV10 converged them, and any other method is a single point on those. This sort of energy hasn't been checked against measurements. RPBE has no dispersion term, so can put a state that dispersion binds, as it does a large adsorbed molecule, far too high. The methods' agreement is therefore also counted without it."], "members": [{"member": "AlN", "r²SCAN+rVV10": 1.56, "HSE06-D3(BJ)": 1.53, "rev-vdW-DF2": 1.56, "RPBE": 1.66, "ωB97M-V": 1.42}, {"member": "GaN", "r²SCAN+rVV10": -0.11, "HSE06-D3(BJ)": -0.21, "rev-vdW-DF2": -0.17, "RPBE": -0.15, "ωB97M-V": -0.31}, {"member": "InN", "r²SCAN+rVV10": -0.67, "HSE06-D3(BJ)": -0.65, "rev-vdW-DF2": -0.75, "RPBE": -0.81}], "agreement": {"margin": 0.03, "all methods but RPBE": {"on_each_member's_sign": {"agree": 3, "disagree": 0}, "on_each_pair's_order": {"agree": 3, "disagree": 0}}, "all methods": {"on_each_member's_sign": {"agree": 3, "disagree": 0}, "on_each_pair's_order": {"agree": 3, "disagree": 0}}, "HSE06-D3(BJ) against r²SCAN+rVV10": {"on_each_member's_sign": {"agree": 3, "disagree": 0}, "on_each_pair's_order": {"agree": 3, "disagree": 0}, "mean_difference": -0.0367, "mean_absolute_difference_as_percent_of_the_mean_size": 6.4, "mean_absolute_difference_in_changes_between_members_as_percent_of_their_mean_size": 5.4}, "rev-vdW-DF2 against r²SCAN+rVV10": {"on_each_member's_sign": {"agree": 3, "disagree": 0}, "on_each_pair's_order": {"agree": 3, "disagree": 0}, "mean_difference": -0.0467, "mean_absolute_difference_as_percent_of_the_mean_size": 6.0, "mean_absolute_difference_in_changes_between_members_as_percent_of_their_mean_size": 3.6}, "ωB97M-V against r²SCAN+rVV10": {"on_each_member's_sign": {"agree": 2, "disagree": 0}, "on_each_pair's_order": {"agree": 1, "disagree": 0}, "mean_difference": -0.17, "mean_absolute_difference_as_percent_of_the_mean_size": 20.4, "mean_absolute_difference_in_changes_between_members_as_percent_of_their_mean_size": 3.6}, "RPBE against r²SCAN+rVV10": {"on_each_member's_sign": {"agree": 3, "disagree": 0}, "on_each_pair's_order": {"agree": 3, "disagree": 0}, "mean_difference": -0.0267, "mean_absolute_difference_as_percent_of_the_mean_size": 12.0, "mean_absolute_difference_in_changes_between_members_as_percent_of_their_mean_size": 10.8}}}]}